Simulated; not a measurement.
{"property": "nucleation of a metal on a surface: a small cluster", "metal": "Mo", "atoms": 2, "substrate": "chlorinated monoclinic HfO₂(-111), with 2.3 terminal Cl and 6.9 bridging Cl per nm²", "series": ["Mo clusters on chlorinated monoclinic HfO₂(-111), with 2.3 terminal Cl and 6.9 bridging Cl per nm², by the number of atoms", "Clusters of 2 atoms on chlorinated monoclinic HfO₂(-111), with 2.3 terminal Cl and 6.9 bridging Cl per nm², by the metal", "Clusters of 2 Mo atoms, by the substrate"], "slab": "The slab was cut from the bulk crystal, with 3 trilayers, of which the lowest is held. Some of the top layer's O were each exchanged for two Cl, at places that were sought with the learned potential PET-MAD and ranked in r²SCAN+rVV10. Its back has the same ending, which is held too. Its cell has 120 atoms. Its Cl are crowded, as close as about 3 Å, so a metal that takes one off also releases strain.", "method": "Plane-wave PAW DFT, with a dipole correction, a 2×2 k-mesh and 0.03 eV of Gaussian smearing, from which the energies are extrapolated to none. r²SCAN+rVV10 (cutoff 570 eV) chose the structures. PBEsol (510 eV) and rev-vdW-DF2 (510 eV) relaxed those again wherever they give a value, with no wider search. All are on r²SCAN+rVV10's lattice. HSE06+D3(BJ) (510 eV) gives single points on r²SCAN+rVV10's structures. In the DFT code each final energy had a search for lower electronic states with collinear spins, which doesn't try every magnetic order. There is no spin–orbit, zero-point or thermal term, and no vibrations were calculated. The free atom is in each method's lowest state, which needn't be the real atom's.", "search": "The learned potentials PET-MAD-S v1.6.0 and PET-OMat-S v1.0.0 (with D3) and a third one relaxed 486 random, grown and altered starts, some of them as deep as the lone adatom, and any that split or came within 4.3 Å of its periodic image was dropped. r²SCAN+rVV10 at 450 eV on a 1×1 k-mesh shifted off Γ began to relax 16 of their low structures, and went on with 5, of which 2 had the full settings. A potential also chose some of the relaxations' steps, but every structure here ends on DFT's own forces (at most 0.06 eV/Å, or 0.08 in the other relaxed methods). The lone adatom was relaxed from a structure that another search had found.", "definitions": "On the learned potentials most of this metal's clusters break bonds of this surface, so flat and heaped ones aren't compared. The energies are of the lowest structure that was met by relaxing clusters onto the surface, and include any reaction, so the binding against free atoms is only a lower bound. A positive binding is a gain.", "known_errors": "This method missed our own marks against measurements. In r²SCAN+rVV10, dimers' binding on metals had a median error of 47% (0.09 eV; always guessing the measured median gives 34%), too strong in 6 of 14, with the right sign in 10 of 11 changes over 0.1 eV. Lone atoms' binding, nearly all on metals, had a median error of 26% (0.53 eV; always guessing the measured median gives 15%), too strong in 21 of 26, with the right sign in 48 of 62 changes over 0.1 eV. Whether the flat cluster of six is the lower gave the observed wetting in 50 of 59 pairs, and wrongly said 'wets' in 9 and 'does not wet' in 0, while guessing that metals alone are wetted gets 50. No nitride, silica or passivated face was among these. A search of twice the effort from another seed, on 5 random pairs of this sort, ended over 0.1 eV lower for 3 of 10 structures and as much higher for 1 (by at most 0.6 eV, or 4% of that one's binding against free atoms).", "doubts": ["Some of these results are doubtful; see the notes after them."], "energies_eV": {"binding per atom, against lone adatoms": {"r²SCAN+rVV10": 1.28, "PBEsol": 1.26, "rev-vdW-DF2": 1.25, "HSE06+D3(BJ)": 1.1}, "energy per atom over the bulk metal": {"r²SCAN+rVV10": 2.69, "PBEsol": 2.54, "rev-vdW-DF2": 2.5}, "binding per atom, against free atoms": {"r²SCAN+rVV10": 3.3, "PBEsol": 4.58, "rev-vdW-DF2": 4.26, "HSE06+D3(BJ)": 3.24}}, "agreement_on_the_sign": {"binding per atom, against lone adatoms": "all 4 methods agree"}, "structures_in_r²SCAN+rVV10": {"surface_cell_ang": [[11.87, 0.0], [-4.94, 11.03]], "lowest": {"shape": "a line", "distances_between_neighbours_ang": [2.23], "each_atom's_nearest_in_the_slab_ang": ["Cl 2.45, Cl 2.54, Cl 2.57, Cl 2.75, Hf 2.77", "Cl 2.39, Cl 2.45, Cl 2.51, Cl 2.54"], "heights_over_the_clean_slab's_highest_atom_but_H_ang": [-0.39, 0.05], "slab_bonds_parted": {"Cl–Hf": 5}, "largest_move_of_a_slab_atom_but_H_ang": 3.17, "bader_charge_e": 0.96, "atoms'_Hirshfeld_moments_muB": [0.0, 0.0], "moment_of_the_cell_muB": 0.0, "highest_filled_and_lowest_empty_level_on_the_mesh_from_the_vacuum_eV": [-5.74, -4.37], "binding_within_the_cluster_lifted_off_and_frozen_eV": 2.28, "binding_of_that_frozen_cluster_to_the_slab_eV": 4.32, "distance_to_its_periodic_image_ang": 10.9, "atoms_from_its_middle_ang": ["Mo -0.57 -0.93 -0.22", "Mo 0.57 0.93 0.22"], "nearest_slab_atoms_ang": ["Cl 0.57 -0.59 2.06", "Cl 2.99 1.04 0.59", "Cl -1.93 1.02 0.39", "Cl -0.14 -3.42 -0.51", "Cl 0.22 3.36 -0.46", "Cl -2.85 -2.33 0.45", "Hf 0.92 -0.35 -2.48", "Hf -2.37 -2.46 -1.97", "Hf -2.10 0.89 -2.27", "O -0.21 1.46 -2.82", "O -3.35 -0.68 -1.88"]}}, "states_in_HSE06+D3(BJ)": {"lowest": {"moment_of_the_cell_muB": 0.0, "highest_filled_and_lowest_empty_level_on_the_mesh_from_the_vacuum_eV": [-6.23, -4.08]}, "clean slab": {"band_edges_from_the_vacuum_on_a_2x2_mesh_through_Gamma_eV": [-8.44, -4.04]}}, "lone_adatom": {"binding_against_the_free_atom_eV": {"r²SCAN+rVV10": 2.03, "PBEsol": 3.32, "rev-vdW-DF2": 3.01, "HSE06+D3(BJ)": 2.14}, "in_r²SCAN+rVV10": {"each_atom's_nearest_in_the_slab_ang": ["O 2.26, Cl 2.34, Cl 2.43, Cl 2.49"], "heights_over_the_clean_slab's_highest_atom_but_H_ang": [-0.51], "slab_bonds_parted": {"Cl–Hf": 4}, "largest_move_of_a_slab_atom_but_H_ang": 1.8, "bader_charge_e": 0.63, "atoms'_Hirshfeld_moments_muB": [0.0], "moment_of_the_cell_muB": 0.0, "highest_filled_and_lowest_empty_level_on_the_mesh_from_the_vacuum_eV": [-5.65, -4.65]}}, "free_atom's_unpaired_electrons": {"r²SCAN+rVV10": 6.0, "PBEsol": 6.0, "rev-vdW-DF2": 6.0, "HSE06+D3(BJ)": 6.0}, "bulk_metal_cohesive_energy_eV": {"r²SCAN+rVV10": 5.99, "PBEsol": 7.12, "rev-vdW-DF2": 6.76}, "clean_slab_in_r²SCAN+rVV10": {"band_edges_from_the_vacuum_on_a_2x2_mesh_through_Gamma_eV": [-7.85, -4.4]}, "notes_on_the_results": {"doubts": ["Under the lone adatom, a slab atom over 4.5 Å away moved by 1.6 Å, so its energy may include a change of the surface itself.", "Under the lowest cluster, a slab atom over 4.5 Å away moved by 0.4 Å, so its energy may include a change of the surface itself.", "On the learned potentials, bonds of the slab parted under 79% of the clusters of four that were let down on it. Such structures are many, so a lower one may well have been missed, for the lone adatom too.", "The program questioned the state or energy of the lowest cluster in HSE06+D3(BJ) (dispersion_reference_change)."]}, "run_times": ["relaxations with a learned potential, and not DFT, 3 runs (121 to 122 atoms): 3 to 14 s each on one shared H100.", "search for a cluster's structures on the learned potential PET-MAD-S v1.6.0, 2 runs (121 to 122 atoms): 703 to 1,066 s each on 8 vCPUs (AMD EPYC, Intel Xeon).", "search for a cluster's structures on the learned potential PET-OMat-S v1.0.0, 2 runs (121 to 122 atoms): 298 to 1,042 s each on 8 vCPUs (AMD EPYC, Intel Xeon).", "r²SCAN+rVV10 points of a first look at a cluster, in the DFT code, 9 runs (121 to 122 atoms): 366 to 976 s each on 8 vCPUs (AMD EPYC 9755, Intel Xeon).", "r²SCAN+rVV10 points of a first look at a cluster (first steps chosen on PET-MAD-S v1.6.0, corrected to them), in the DFT code, 3 runs (121 to 122 atoms): 1,058 to 1,289 s each on 8 vCPUs (AMD EPYC 9755).", "r²SCAN+rVV10 points of a first look at a cluster (first steps chosen on PET-OMat-S v1.0.0, corrected to them), in the DFT code, 3 runs (121 to 122 atoms): 890 to 1,207 s each on 8 vCPUs (AMD EPYC 9755, Intel Xeon).", "r²SCAN+rVV10 points of a first look at a cluster, in the DFT code (122 atoms): 23 s on one H100.", "r²SCAN+rVV10 points that relax a cluster (first steps chosen on PET-MAD-S v1.6.0, corrected to them), in the DFT code, 2 runs (121 to 122 atoms): 1,221 to 1,451 s each on 8 vCPUs (AMD EPYC 9755, Intel Xeon).", "r²SCAN+rVV10 points that relax a cluster, with the search for lower states (first steps chosen on PET-MAD-S v1.6.0, corrected to them), in the DFT code, 2 runs (121 to 122 atoms): 1,700 to 2,047 s each on 16 vCPUs (Intel Xeon, Intel Xeon 6975P-C).", "search for a cluster's structures at the lone adatom's depth, on the learned potential PET-MAD-S v1.6.0, 2 runs (122 atoms): 387 to 552 s each on 16 vCPUs (Intel Xeon).", "search for a cluster's structures at the lone adatom's depth, on the learned potential PET-OMat-S v1.0.0, 2 runs (122 atoms): 367 to 508 s each on 16 vCPUs (Intel Xeon).", "r²SCAN+rVV10 points of a first look at a cluster (first steps chosen on PET-MAD-S v1.6.0, corrected to them), in the DFT code, 3 runs (122 atoms): 35 to 51 s each on one H100.", "r²SCAN+rVV10 points of a first look at a cluster (first steps chosen on PET-OMat-S v1.0.0, corrected to them), in the DFT code, 4 runs (122 atoms): 36 to 47 s each on one H100.", "r²SCAN+rVV10 points that relax a cluster (first steps chosen on PET-OMat-S v1.0.0, corrected to them), in the DFT code, 2 runs (122 atoms): 34 to 64 s each on one H100.", "r²SCAN+rVV10 points that relax a cluster, with the search for lower states (first steps chosen on PET-OMat-S v1.0.0, corrected to them), in the DFT code (122 atoms): 76 s on one H100.", "r²SCAN+rVV10 points that relax a cluster (first steps chosen on PET-MAD-S v1.6.0, corrected to them), in the DFT code, 2 runs (122 atoms): 36 to 46 s each on one H100.", "PBEsol points that relax a cluster, with the search for lower states (first steps chosen on PET-OMat-S v1.0.0, corrected to them), in the DFT code (122 atoms): 51 s on one H100.", "rev-vdW-DF2 points that relax a cluster, with the search for lower states (first steps chosen on PET-OMat-S v1.0.0, corrected to them), in the DFT code (122 atoms): 58 s on one H100.", "HSE06+D3(BJ) single point of a cluster on its slab, with the search for lower states, in the DFT code, 3 runs (121 to 122 atoms): 120 to 275 s each on one H100.", "r²SCAN+rVV10 single points of a cluster lifted off its slab, with the search for lower states, in the DFT code (2 atoms): 17 s on one H100.", "r²SCAN+rVV10 relaxation of a clean slab (120 atoms): 645 s on 16 vCPUs (AMD EPYC 9R45).", "test of whether clusters break a slab's bonds, on the learned potential PET-MAD-S v1.6.0 (124 atoms): 469 s on 4 vCPUs (AMD EPYC).", "test of whether clusters break a slab's bonds, on the learned potential PET-OMat-S v1.0.0 (124 atoms): 455 s on 4 vCPUs (AMD EPYC).", "drawing of a cluster's random starts, 5 runs (121 to 123 atoms): 2 to 3 s each on 4 vCPUs (AMD EPYC).", "r²SCAN+rVV10 points that relax a cluster, in the DFT code, 3 runs (121 atoms): 376 to 431 s each on 8 vCPUs (AMD EPYC 9755, Intel Xeon).", "PBEsol relaxation of a clean slab, 2 runs (120 atoms): 86 to 422 s each on 16 vCPUs (AMD EPYC, Intel Xeon).", "PBEsol points that relax a cluster, with the search for lower states (first steps chosen on PET-MAD-S v1.6.0, corrected to them), in the DFT code (121 atoms): 796 s on 16 vCPUs (Intel Xeon 6975P-C).", "rev-vdW-DF2 relaxation of a clean slab, 2 runs (120 atoms): 250 to 708 s each on 16 vCPUs (AMD EPYC 9755).", "rev-vdW-DF2 points that relax a cluster, with the search for lower states (first steps chosen on PET-MAD-S v1.6.0, corrected to them), in the DFT code (121 atoms): 763 s on 16 vCPUs (Intel Xeon).", "HSE06+D3(BJ) single point, with no result as it ran out of memory: 3,397 s on 32 vCPUs (AMD EPYC 9755).", "r²SCAN+rVV10 points that relax a cluster, with the search for lower states, in the DFT code (121 atoms): 168 s on one H100.", "PBEsol points that relax a cluster, with the search for lower states, in the DFT code (121 atoms): 42 s on one H100.", "rev-vdW-DF2 points that relax a cluster, with the search for lower states, in the DFT code (121 atoms): 39 s on one H100.", "r²SCAN+rVV10 single point of a clean slab, with the search for lower states, in the DFT code (120 atoms): 1,278 s on 16 vCPUs (Intel Xeon).", "r²SCAN+rVV10 states of a free atom in the DFT code (1 atoms): 34 s on 8 vCPUs (AMD EPYC).", "r²SCAN+rVV10 relaxation of a bulk metal in the DFT code (1 atoms): 11 s on 8 vCPUs (AMD EPYC).", "r²SCAN+rVV10 single point of a clean slab, for its band edges, in the DFT code (120 atoms): 28 s on 32 vCPUs (Intel Xeon).", "PBEsol single point of a clean slab, with the search for lower states, in the DFT code (120 atoms): 184 s on 16 vCPUs (AMD EPYC).", "PBEsol states of a free atom in the DFT code (1 atoms): 13 s on 8 vCPUs (AMD EPYC).", "PBEsol relaxation of a bulk metal in the DFT code (1 atoms): 8 s on 8 vCPUs (AMD EPYC).", "rev-vdW-DF2 single point of a clean slab, with the search for lower states, in the DFT code (120 atoms): 477 s on 16 vCPUs (Intel Xeon).", "rev-vdW-DF2 states of a free atom in the DFT code (1 atoms): 24 s on 8 vCPUs (AMD EPYC).", "rev-vdW-DF2 relaxation of a bulk metal in the DFT code (1 atoms): 8 s on 8 vCPUs (AMD EPYC).", "single point of the clean slab, with no result as it ran out of memory: 3,961 s on 32 vCPUs (AMD EPYC 9755).", "HSE06+D3(BJ) single point of a clean slab, with the search for lower states, in the DFT code (120 atoms): 4,946 s on 60 vCPUs (Intel Xeon).", "HSE06+D3(BJ) states of a free atom in the DFT code (1 atoms): 25 s on 8 vCPUs (AMD EPYC).", "HSE06+D3(BJ) single point of a clean slab, for its band edges, in the DFT code (120 atoms): 295 s on 32 vCPUs (AMD EPYC 9755)."]}